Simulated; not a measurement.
{"material": "amorphous As₄₈Si₁₀Te₄₂", "family": "chalcogenide glasses", "design": {"Ge": 0, "As": 48, "Sb": 0, "Si": 10, "Ga": 0, "chalcogens": {"Te": 100}}, "nominal_atomic_percent": {"As": 48, "Si": 10, "Te": 42.0}, "method": "One small cell of this glass, which a learned potential quenched from the melt. r²SCAN-D3 in the DFT code relaxed the atoms without spin, in a cell whose volume the potential had set, and HSE06 was run on the result. A gap lies between a cell's highest filled and lowest empty levels at Γ. The gap without tail states leaves about four orbitals per hundred atoms out of each band. The formation energy is from the elements' crystals, with no correction. The quench is many orders of magnitude faster than any real melt's, and the glass has no hydrogen or pores, so a deposited film may be denser or lighter. This composition may crystallise or unmix when it is really melted. In tests r²SCAN-D3 lowered the potential's resting cells by 20 to 75 meV/atom, so the potential's structures are approximate.", "check_against_measurements": "None of these values has been checked against measurements.", "atoms_in_the_cell": {"As": 38, "Si": 8, "Te": 34}, "shows_crystalline_order": false, "formation_energy_ev_per_atom": 0.078, "r2scan_gap_ev": 0.641, "r2scan_gap_without_tail_states_ev": 1.125, "hse06_gap_ev": 0.955, "hse06_gap_without_tail_states_ev": 1.474, "relaxation": {"converged": true, "steps": 24, "energy_change_ev": -1.946, "largest_force_left_ev_per_angstrom": 0.03}, "structure_from_the_learned_potential": {"cubic_cell_side_angstrom": 13.578, "positions_angstrom": {"As": [[11.4, 9.225, 4.219], [11.051, 12.026, 11.552], [0.754, 6.202, 13.507], [13.339, 10.474, 3.243], [13.228, 5.361, 5.572], [4.297, 1.66, 3.215], [13.148, 3.335, 2.507], [6.567, 2.804, 3.406], [7.471, 5.473, 11.122], [12.526, 0.389, 11.051], [10.715, 2.208, 5.236], [8.125, 1.832, 13.55], [1.994, 9.252, 11.583], [8.658, 3.378, 10.444], [2.506, 5.458, 3.143], [10.713, 3.152, 2.012], [5.659, 10.099, 4.471], [5.143, 8.242, 9.851], [0.84, 10.783, 10.007], [1.215, 12.942, 11.196], [7.481, 10.171, 7.97], [6.635, 3.479, 1.024], [7.883, 9.366, 5.281], [7.571, 8.862, 10.152], [9.393, 4.354, 4.983], [10.378, 0.431, 8.653], [12.07, 11.349, 0.144], [4.911, 8.189, 5.875], [12.752, 1.387, 13.321], [7.494, 6.122, 7.574], [0.174, 8.586, 13.16], [8.821, 6.819, 9.537], [0.724, 4.094, 8.846], [11.352, 2.526, 7.739], [10.046, 5.396, 2.788], [13.547, 5.744, 3.087], [5.754, 8.882, 2.241], [0.162, 1.775, 8.038]], "Si": [[2.265, 5.765, 11.702], [7.939, 5.391, 1.619], [12.834, 3.13, 4.819], [2.746, 6.775, 1.143], [12.131, 10.268, 10.389], [5.182, 9.537, 7.826], [1.052, 2.14, 5.877], [7.068, 0.041, 1.14]], "Te": [[8.629, 6.704, 13.171], [11.73, 8.102, 11.57], [5.768, 11.328, 11.897], [1.722, 7.338, 9.81], [10.826, 6.158, 6.243], [6.119, 6.413, 3.103], [11.323, 3.644, 13.05], [12.685, 13.024, 3.748], [1.015, 12.244, 0.136], [8.306, 0.12, 7.082], [3.547, 11.437, 8.025], [3.108, 3.607, 6.074], [7.782, 0.437, 3.54], [4.214, 1.829, 7.897], [2.842, 3.269, 1.71], [2.298, 7.815, 5.816], [10.909, 13.537, 1.095], [1.201, 10.299, 5.483], [10.514, 8.258, 1.963], [4.45, 6.221, 12.917], [4.546, 0.031, 1.12], [2.164, 3.378, 10.944], [7.829, 11.431, 0.132], [7.19, 12.412, 9.509], [4.758, 13.237, 6.249], [11.119, 9.992, 8.099], [6.725, 1.792, 11.333], [5.112, 5.89, 8.692], [9.544, 11.132, 4.359], [1.702, 0.002, 4.742], [7.929, 3.517, 7.909], [12.203, 12.478, 7.48], [3.147, 9.177, 1.8], [11.9, 4.314, 9.941]]}}, "structure_relaxed_by_dft": {"cubic_cell_side_angstrom": 13.578, "positions_angstrom": {"As": [[11.069, 9.328, 3.701], [10.988, 11.535, 11.768], [0.907, 6.293, 0.118], [13.269, 10.49, 3.243], [0.029, 5.488, 5.613], [4.346, 1.693, 3.454], [13.48, 3.507, 2.413], [6.692, 2.604, 3.405], [7.383, 5.617, 10.969], [12.261, 13.549, 11.141], [10.949, 2.502, 5.063], [7.91, 1.654, 13.428], [1.934, 9.236, 11.71], [8.343, 3.422, 10.249], [2.788, 5.541, 3.22], [11.027, 3.252, 2.101], [5.962, 10.108, 4.473], [5.106, 8.342, 9.841], [0.853, 10.566, 9.962], [1.027, 12.764, 11.116], [7.295, 10.508, 7.857], [6.73, 3.45, 1.08], [8.029, 9.429, 5.706], [7.551, 8.997, 9.869], [9.683, 4.672, 4.979], [10.397, 0.378, 8.564], [12.001, 11.018, 0.382], [4.904, 8.335, 5.838], [12.615, 0.965, 13.422], [7.353, 6.209, 7.423], [0.017, 8.496, 13.129], [8.735, 6.918, 9.342], [0.639, 4.045, 9.042], [11.527, 2.406, 7.696], [10.251, 5.518, 2.679], [0.276, 5.896, 3.115], [6.197, 8.775, 2.343], [0.353, 1.74, 8.123]], "Si": [[2.314, 5.775, 11.811], [8.097, 5.351, 1.608], [13.155, 3.314, 4.754], [2.966, 6.886, 1.223], [12.132, 10.011, 10.374], [5.068, 9.636, 7.821], [1.17, 2.058, 5.907], [6.737, 13.49, 1.05]], "Te": [[8.752, 6.602, 13.073], [11.852, 7.715, 11.337], [5.212, 11.711, 11.572], [1.82, 7.278, 9.857], [11.246, 6.269, 6.298], [6.361, 6.283, 3.273], [11.206, 3.22, 12.972], [12.873, 13.155, 3.5], [1.108, 11.978, 13.578], [8.442, 0.219, 6.94], [3.376, 11.502, 7.951], [3.25, 3.495, 6.184], [7.809, 0.23, 3.335], [4.331, 1.716, 8.017], [3.142, 3.307, 1.814], [2.33, 7.955, 5.559], [10.696, 13.222, 1.121], [0.457, 9.935, 5.734], [9.753, 9.388, 1.468], [4.535, 6.12, 12.949], [4.253, 13.559, 1.406], [2.058, 3.341, 11.105], [7.19, 11.264, 13.485], [6.721, 13.332, 9.865], [4.952, 13.151, 6.334], [10.919, 10.092, 8.162], [6.222, 2.103, 11.402], [5.021, 6.018, 8.613], [9.769, 11.266, 4.97], [1.725, 13.389, 4.951], [7.929, 3.601, 7.66], [12.363, 12.394, 7.654], [3.564, 9.258, 1.835], [11.665, 3.917, 9.924]]}}, "run_times": ["a learned potential's quench at 0.5 K/ps in LAMMPS, 4 melts to a run, 4 runs (400 atoms): 5,954 to 6,341 s each on 4 vCPUs (AMD EPYC).", "a learned potential's quench of 6 small cells in LAMMPS (79 atoms): 211 s on 4 vCPUs (AMD EPYC).", "r²SCAN-D3 relaxation, 6 runs (79 to 80 atoms): 232 to 678 s each on 16 vCPUs (Intel Xeon).", "r²SCAN-D3 single point, 6 runs (79 to 80 atoms): 11 to 27 s each on 16 vCPUs (AMD EPYC, Intel Xeon).", "HSE06 single point, 6 runs (79 to 80 atoms): 32 to 94 s each on 16 vCPUs (AMD EPYC, Intel Xeon)."]}